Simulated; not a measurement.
{"material": "Pnma YF₃(010) on I-42d CuGaSe₂(110)", "family": "junctions of semiconductors and insulators", "design": {"substrate": "CuGaSe2", "film": "YF3", "fit": 1}, "method": "One abrupt interface between two stoichiometric slabs in vacuum, at 0 K, with the film strained to the substrate. Indices are on the axes of each space group's standard setting. Each crystal was relaxed beforehand in r²SCAN+rVV10 in VASP. The learned potential PET-MAD ranked its faces and endings, and with D3 chose the arrangement, and but for magnetic metals and some other magnets set the film's thinning and inner displacements and each slab's far face, which DFT holds as they are. r²SCAN+rVV10 in our DFT code (PAW, 480 eV, dipole correction) relaxed up to 6 Å on each side of the interface, and the same atoms of each slab alone, for up to three pairs of endings. The values are those of the pair with the highest work of separation less the cost of its two cuts, which is the potential's less what the bare slabs gain in DFT. Band edges are those of the unstrained bulk crystals in HSE06, plus any spin–orbit shift from r²SCAN in VASP, lined up by the atoms' potentials in each slab's middle, and followed to the interface along any field there.", "check_against_measurements": {"summary": "The valence offsets were compared with published measurements on 103 pairs, whatever face was measured, and the conduction offsets on 40, many of them derived from measured gaps. They were 0.91 and 0.93 eV off (root mean square). Half of the valence offsets were within 0.38 eV, but 19 missed by over 1 eV, and the worst by 3.9 eV. Sorted afterwards, those with a face that is said to be made neutral by a partly filled plane, or with a warning of a field, did no better than predicting no change, and those with a gap of over 6 eV were about 1.2 eV off. The work and the dipole are unchecked. About a fifth of the library was added after this comparison: most of its magnets, ordered alloys and semimetals, every crystal of over 24 atoms, and those with Pr, Nd or a noble gas.", "properties": {"valence offset": {"bar": "missed, with a mean error in a change of 0.92 eV, against a bar of 0.35 and 1.76 for predicting no change", "least_change_taken_as_resolved": "0.95 eV"}, "conduction offset": {"bar": "missed, with a mean error in a change of 0.70 eV, against a bar of 0.35 and 1.42 for predicting no change", "least_change_taken_as_resolved": "0.95 eV"}}}, "known_limit": "Our DFT code often warns that a k-mesh, which is shifted off Γ, lacks the crystal's symmetry. For 107 bulk crystals with that warning, the HSE06 gaps were within 0.1 eV of VASP's. Its effect on the slabs is untested.", "warnings": ["Nothing tests how far the two crystals would react in time, or whether this interface could be grown. Other faces, endings or oxygen contents can give very different values."], "caution": "Some of these results are doubtful; see the notes after them.", "substrate": {"formula": "CuGaSe2", "space_group": "I-42d", "lattice_lengths_A": [5.594, 5.594, 11.04], "face": "(110)", "cells_in_the_ending": 1, "outer_planes_before_relaxing": "CuGaSe₂, CuGaSe₂ at 2.0 Å", "on_the_relaxed_bare_face": "each element's outermost atom lies at a depth of 0.0 Å for Se, 0.9 Å for Ga and 0.9 Å for Cu", "hse06_gap_eV": 1.36, "r2scan_rvv10_gap_without_spin_orbit_coupling_eV": 0.59, "spin_orbit_coupling_included": true, "bare_ionisation_energy_eV": 5.6, "bare_electron_affinity_eV": 4.23}, "film": {"formula": "YF3", "space_group": "Pnma", "lattice_lengths_A": [6.37, 6.835, 4.34], "face": "(010)", "cells_in_the_ending": 1, "outer_planes_before_relaxing": "F₂, Y₂F₂ at 1.3 Å, F₂ at 2.6 Å", "on_the_relaxed_bare_face": "each element's outermost atom lies at a depth of 0.0 Å for F and 1.2 Å for Y", "note": "The lattice lengths are the unstrained crystal's, and the bare levels the strained film's.", "hse06_gap_eV": 10.31, "r2scan_rvv10_gap_without_spin_orbit_coupling_eV": 8.72, "spin_orbit_coupling_included": true, "bare_ionisation_energy_eV": 10.75, "bare_electron_affinity_eV": 0.44}, "fit": "3 cells of YF₃(010) on 2 of CuGaSe₂(110), with [101] along [1-10], in 87.3 Å² and 240 atoms; the film is strained by +4.5% and +0.9% in the plane and −1.3% along its normal", "values": {"valence_offset_eV": -5.43, "conduction_offset_eV": 3.52, "work_of_separation_J_per_m2": 0.33, "shortest_distance_across_A": 1.89, "interface_dipole_eV": -0.27, "alignment": "straddling (type I), with the lower conduction edge in CuGaSe₂ and the higher valence edge in CuGaSe₂"}, "standard_errors": {}, "definitions": {"valence_offset_eV": "The film's valence edge less the substrate's.", "conduction_offset_eV": "The film's conduction edge less the substrate's.", "work_of_separation_J_per_m2": "The energy to part the interface into two relaxed slabs, with the film still strained.", "shortest_distance_across_A": "The shortest distance between an atom of the substrate and one of the film.", "interface_dipole_eV": "How far joining raises the film's levels against the substrate's, from where a common vacuum level puts them."}, "search": ["the learned potential PET-MAD, with D3's dispersion, relaxed 32 placings, and has a work of separation of 0.36 J/m² for this one", "CuGaSe₂ ends, before relaxing and in one cell of its face, in CuGaSe₂, CuGaSe₂ at 2.0 Å", "YF₃ ends, before relaxing and in one cell of its face, in F₂, Y₂F₂ at 1.3 Å, F₂ at 2.6 Å"], "other_endings": [], "bonding": "shortest distance across 1.89 Å (F–Ga, the film's atom first); contacts within 1.17 times their covalent radii and 0.7 Å of both atoms' shortest: F–Ga 1.1 per nm² at 1.89 Å, Y–Se 4.6 per nm² at 3.15–3.49 Å", "structure": {"cell_A": [[4.608, 6.431, 0.0], [-8.974, 6.431, 0.0], [0.0, 0.0, 57.6]], "symbols": "Se Cu Ga Se Se Cu Ga Se Se Cu Ga Se Se Cu Ga Se Se Cu Ga Se Se Cu Ga Se Se Cu Ga Se Se Cu Ga Se Se Cu Ga Se Se Cu Ga Se Se Cu Ga Se Se Cu Ga Se Se Cu Ga Se Se Cu Ga Se Se Cu Ga Se Se Cu Ga Se Se Cu Ga Se Se Cu Ga Se Se Cu Ga Se Se Cu Ga Se Se Cu Ga Se Se Cu Ga Se Se Cu Ga Se Se Cu Ga Se F F Y Y F F F F F F Y Y F F F F F F Y Y F F F F F F Y Y F F F F F F Y Y F F F F F F Y Y F F F F F F Y Y F F F F F F Y Y F F F F F F Y Y F F F F F F Y Y F F F F F F Y Y F F F F F F Y Y F F F F F F Y Y F F F F F F Y Y F F F F F F Y Y F F F F F F Y Y F F F F F F Y Y F F F F F F Y Y F F F F", "substrate_atoms": 96, "positions_from_the_learned_potential_A": [[-1.15, 5.7, 7.32], [-3.68, 9.84, 7.92], [-5.9, 6.82, 7.89], [-5.58, 8.9, 6.97], [0.1, 2.42, 9.33], [-6.47, 9.46, 9.12], [-2.25, 6.43, 9.31], [2.31, 5.52, 9.32], [-5.54, 8.83, 11.26], [-5.59, 6.42, 11.27], [-3.25, 9.66, 11.28], [-1.07, 5.65, 11.3], [2.34, 5.64, 13.25], [-2.18, 6.43, 13.26], [2.3, 3.22, 13.26], [0.02, 2.4, 13.28], [-1.07, 5.61, 15.22], [-3.27, 9.65, 15.24], [-5.58, 6.43, 15.24], [-5.54, 8.85, 15.26], [0.04, 2.42, 17.2], [2.3, 3.22, 17.22], [-2.18, 6.43, 17.22], [2.33, 5.61, 17.23], [-5.56, 8.83, 19.18], [-5.58, 6.43, 19.2], [-3.27, 9.65, 19.2], [-1.05, 5.64, 19.21], [2.34, 5.64, 21.16], [-2.18, 6.43, 21.17], [2.3, 3.22, 21.17], [0.02, 2.4, 21.19], [-1.07, 5.61, 23.14], [-3.27, 9.65, 23.15], [-5.58, 6.43, 23.15], [-5.54, 8.85, 23.17], [0.01, 2.43, 25.1], [2.28, 3.2, 25.14], [-2.17, 6.43, 25.14], [2.33, 5.61, 25.15], [-5.5, 8.76, 27.04], [-5.35, 6.36, 27.33], [-3.26, 9.66, 27.1], [-1.05, 5.63, 27.13], [2.26, 5.69, 29.32], [4.22, 6.5, 28.42], [2.04, 3.55, 28.48], [0.05, 2.36, 28.96], [-7.94, 5.7, 7.32], [-1.49, 3.41, 7.92], [0.89, 6.82, 7.89], [-3.4, 2.47, 6.97], [-2.09, 8.85, 9.33], [0.32, 9.46, 9.12], [4.54, 6.43, 9.31], [-4.49, 5.52, 9.32], [1.25, 8.83, 11.26], [1.21, 6.42, 11.27], [-1.07, 3.23, 11.28], [-7.86, 5.65, 11.3], [-4.45, 5.64, 13.25], [-0.0, 0.0, 13.26], [0.12, 9.65, 13.26], [-2.16, 8.83, 13.28], [-3.25, 12.05, 15.22], [-1.09, 3.22, 15.24], [1.21, 6.43, 15.24], [-3.36, 2.42, 15.26], [-2.14, 8.85, 17.2], [-4.49, 3.22, 17.22], [-0.0, 0.0, 17.22], [-4.47, 5.61, 17.23], [1.23, 8.83, 19.18], [1.21, 6.43, 19.2], [-1.09, 3.22, 19.2], [-7.84, 5.64, 19.21], [-4.45, 5.64, 21.16], [-0.0, 0.0, 21.17], [-4.49, 3.22, 21.17], [-2.16, 8.83, 21.19], [-3.25, 12.05, 23.14], [-1.09, 3.22, 23.15], [1.21, 6.43, 23.15], [-3.36, 2.42, 23.17], [-2.14, 8.85, 25.1], [-4.5, 3.24, 25.1], [-8.95, 6.43, 25.14], [-4.46, 5.63, 25.18], [1.18, 8.78, 27.05], [1.32, 6.34, 27.23], [-1.18, 3.21, 27.09], [-7.71, 5.63, 27.05], [-4.61, 5.55, 29.46], [-2.7, 6.52, 28.55], [-0.03, 9.69, 28.91], [-2.28, 8.8, 29.09], [-2.15, 5.66, 50.62], [-2.93, 8.89, 50.63], [-3.39, 4.27, 49.38], [-1.73, 7.48, 49.38], [0.27, 6.46, 49.47], [-0.82, 9.68, 49.45], [-3.03, 8.81, 48.07], [-2.08, 5.61, 48.07], [0.22, 4.49, 47.27], [-0.81, 7.68, 47.27], [0.6, 9.02, 45.98], [-1.19, 5.8, 45.98], [-3.22, 6.85, 45.97], [-1.9, 3.62, 45.97], [-0.84, 7.72, 44.71], [0.25, 4.51, 44.71], [-2.01, 5.61, 43.87], [-3.09, 8.82, 43.86], [-3.46, 4.31, 42.6], [-1.66, 7.52, 42.6], [0.4, 6.49, 42.6], [-0.96, 9.71, 42.6], [-3.1, 8.82, 41.34], [-2.01, 5.61, 41.34], [0.25, 4.51, 40.49], [-0.84, 7.72, 40.49], [0.62, 9.02, 39.23], [-1.18, 5.81, 39.23], [-3.24, 6.84, 39.23], [-1.89, 3.61, 39.23], [-0.84, 7.72, 37.97], [0.25, 4.51, 37.97], [-2.01, 5.61, 37.12], [-3.09, 8.82, 37.12], [-3.47, 4.31, 35.85], [-1.66, 7.53, 35.9], [0.38, 6.47, 35.87], [-0.93, 9.75, 35.84], [-2.95, 8.92, 34.52], [-2.05, 5.63, 34.61], [0.14, 4.46, 33.81], [-0.84, 7.71, 33.82], [0.55, 8.93, 32.52], [-1.16, 5.78, 32.54], [-3.24, 6.73, 32.4], [-2.05, 3.59, 32.47], [-0.98, 7.63, 31.38], [-0.06, 4.47, 31.23], [-6.68, 5.66, 50.62], [1.51, 2.46, 50.63], [-3.31, 10.7, 49.38], [-6.26, 7.48, 49.38], [-4.26, 6.46, 49.47], [-5.35, 9.68, 49.45], [1.42, 2.38, 48.07], [-6.61, 5.61, 48.07], [-4.3, 4.49, 47.27], [-5.33, 7.68, 47.27], [-3.92, 9.02, 45.98], [-5.72, 5.8, 45.98], [-7.75, 6.85, 45.97], [-1.82, 10.05, 45.97], [-5.36, 7.72, 44.71], [-4.28, 4.51, 44.71], [-6.54, 5.61, 43.87], [1.35, 2.39, 43.86], [-3.38, 10.74, 42.6], [-6.19, 7.52, 42.6], [-4.13, 6.49, 42.6], [-5.48, 9.71, 42.6], [1.35, 2.39, 41.34], [-6.54, 5.61, 41.34], [-4.28, 4.51, 40.49], [-5.36, 7.72, 40.49], [-3.91, 9.02, 39.23], [-5.71, 5.81, 39.23], [-7.77, 6.84, 39.23], [-1.81, 10.05, 39.23], [-5.36, 7.72, 37.97], [-4.28, 4.51, 37.97], [-6.54, 5.61, 37.12], [1.35, 2.39, 37.12], [-3.38, 10.77, 35.85], [-6.17, 7.56, 35.85], [-4.15, 6.49, 35.83], [-5.45, 9.72, 35.87], [1.36, 2.39, 34.56], [-6.53, 5.73, 34.48], [-4.28, 4.54, 33.6], [-5.19, 7.89, 33.75], [-3.63, 9.12, 32.36], [-5.53, 6.13, 32.45], [-7.47, 7.08, 32.21], [-1.57, 10.21, 32.16], [-5.06, 7.98, 31.2], [-3.63, 2.62, 30.36], [2.38, 5.66, 50.62], [-3.01, 2.46, 50.63], [1.14, 4.27, 49.38], [2.8, 7.48, 49.38], [-8.79, 6.46, 49.47], [-0.9, 3.25, 49.45], [-3.11, 2.38, 48.07], [2.45, 5.61, 48.07], [-4.22, 10.92, 47.27], [-0.89, 1.25, 47.27], [0.52, 2.59, 45.98], [3.34, 5.8, 45.98], [1.3, 6.85, 45.97], [-6.34, 10.05, 45.97], [-0.92, 1.29, 44.71], [-4.2, 10.94, 44.71], [2.52, 5.61, 43.87], [-3.18, 2.39, 43.86], [1.06, 4.31, 42.6], [2.87, 7.52, 42.6], [-8.66, 6.49, 42.6], [-1.04, 3.28, 42.6], [-3.18, 2.39, 41.34], [2.52, 5.61, 41.34], [-4.2, 10.94, 40.49], [-0.92, 1.29, 40.49], [0.54, 2.58, 39.23], [3.34, 5.81, 39.23], [1.29, 6.84, 39.23], [-6.33, 10.05, 39.23], [-0.92, 1.29, 37.97], [-4.2, 10.94, 37.97], [2.52, 5.61, 37.12], [-3.18, 2.39, 37.12], [1.05, 4.29, 35.87], [2.86, 7.5, 35.88], [-8.67, 6.47, 35.87], [-1.05, 3.26, 35.86], [-3.18, 2.38, 34.59], [2.47, 5.56, 34.59], [-4.23, 10.92, 33.71], [-0.89, 1.18, 33.79], [0.33, 2.59, 32.46], [3.22, 5.69, 32.44], [1.19, 6.74, 32.48], [2.28, 3.68, 32.28], [-0.95, 1.11, 31.36], [-4.3, 10.87, 31.24]], "relaxed_positions_A": [[-1.15, 5.7, 7.32], [-3.68, 9.84, 7.92], [-5.9, 6.82, 7.89], [-5.58, 8.9, 6.97], [0.1, 2.42, 9.33], [-6.47, 9.46, 9.12], [-2.25, 6.43, 9.31], [2.31, 5.52, 9.32], [-5.54, 8.83, 11.26], [-5.59, 6.42, 11.27], [-3.25, 9.66, 11.28], [-1.07, 5.65, 11.3], [2.34, 5.64, 13.25], [-2.18, 6.43, 13.26], [2.3, 3.22, 13.26], [0.02, 2.4, 13.28], [-1.07, 5.61, 15.22], [-3.27, 9.65, 15.24], [-5.58, 6.43, 15.24], [-5.54, 8.85, 15.26], [0.04, 2.42, 17.2], [2.3, 3.22, 17.22], [-2.18, 6.43, 17.22], [2.33, 5.61, 17.23], [-5.56, 8.83, 19.18], [-5.58, 6.43, 19.2], [-3.27, 9.65, 19.2], [-1.05, 5.64, 19.21], [2.34, 5.64, 21.16], [-2.18, 6.43, 21.17], [2.3, 3.22, 21.17], [0.02, 2.4, 21.19], [-1.07, 5.61, 23.14], [-3.27, 9.65, 23.15], [-5.58, 6.43, 23.15], [-5.54, 8.85, 23.17], [0.01, 2.44, 25.11], [2.28, 3.21, 25.13], [-2.16, 6.43, 25.13], [2.33, 5.62, 25.17], [-5.5, 8.76, 27.02], [-5.39, 6.36, 27.3], [-3.26, 9.66, 27.09], [-1.06, 5.63, 27.15], [2.29, 5.7, 29.3], [4.27, 6.52, 28.48], [2.09, 3.54, 28.51], [0.09, 2.36, 29.0], [-7.94, 5.7, 7.32], [-1.49, 3.41, 7.92], [0.89, 6.82, 7.89], [-3.4, 2.47, 6.97], [-2.09, 8.85, 9.33], [0.32, 9.46, 9.12], [4.54, 6.43, 9.31], [-4.49, 5.52, 9.32], [1.25, 8.83, 11.26], [1.21, 6.42, 11.27], [-1.07, 3.23, 11.28], [-7.86, 5.65, 11.3], [-4.45, 5.64, 13.25], [0.0, 0.0, 13.26], [0.12, 9.65, 13.26], [-2.16, 8.83, 13.28], [-3.25, 12.05, 15.22], [-1.09, 3.22, 15.24], [1.21, 6.43, 15.24], [-3.36, 2.42, 15.26], [-2.14, 8.85, 17.2], [-4.49, 3.22, 17.22], [0.0, 0.0, 17.22], [-4.47, 5.61, 17.23], [1.23, 8.83, 19.18], [1.21, 6.43, 19.2], [-1.09, 3.22, 19.2], [-7.84, 5.64, 19.21], [-4.45, 5.64, 21.16], [0.0, 0.0, 21.17], [-4.49, 3.22, 21.17], [-2.16, 8.83, 21.19], [-3.25, 12.05, 23.14], [-1.09, 3.22, 23.15], [1.21, 6.43, 23.15], [-3.36, 2.42, 23.17], [-2.13, 8.85, 25.09], [-4.49, 3.24, 25.11], [-8.96, 6.44, 25.13], [-4.45, 5.63, 25.18], [1.19, 8.77, 27.06], [1.27, 6.36, 27.23], [-1.16, 3.21, 27.12], [-7.72, 5.63, 27.05], [-4.65, 5.56, 29.44], [-2.72, 6.52, 28.58], [-0.05, 9.69, 28.9], [-2.3, 8.81, 29.11], [-2.16, 5.67, 50.58], [-2.94, 8.9, 50.59], [-3.4, 4.28, 49.34], [-1.74, 7.49, 49.35], [0.26, 6.46, 49.43], [-0.83, 9.68, 49.41], [-3.04, 8.82, 48.03], [-2.09, 5.61, 48.04], [0.22, 4.49, 47.23], [-0.81, 7.69, 47.23], [0.6, 9.02, 45.95], [-1.2, 5.81, 45.95], [-3.23, 6.85, 45.93], [-1.9, 3.62, 45.93], [-0.84, 7.72, 44.68], [0.24, 4.51, 44.68], [-2.02, 5.61, 43.83], [-3.1, 8.82, 43.83], [-3.47, 4.32, 42.57], [-1.67, 7.52, 42.57], [0.39, 6.5, 42.57], [-0.96, 9.72, 42.57], [-3.1, 8.82, 41.31], [-2.02, 5.61, 41.31], [0.24, 4.51, 40.46], [-0.84, 7.72, 40.46], [0.61, 9.02, 39.19], [-1.19, 5.81, 39.19], [-3.25, 6.84, 39.2], [-1.89, 3.62, 39.2], [-0.84, 7.72, 37.93], [0.24, 4.51, 37.93], [-2.02, 5.61, 37.08], [-3.1, 8.82, 37.08], [-3.47, 4.31, 35.81], [-1.68, 7.53, 35.87], [0.36, 6.47, 35.86], [-0.94, 9.75, 35.83], [-2.95, 8.91, 34.48], [-2.07, 5.64, 34.58], [0.12, 4.48, 33.79], [-0.82, 7.72, 33.83], [0.54, 8.95, 32.5], [-1.17, 5.81, 32.52], [-3.27, 6.72, 32.38], [-2.06, 3.6, 32.47], [-1.04, 7.7, 31.42], [-0.09, 4.5, 31.23], [-6.69, 5.67, 50.58], [1.51, 2.47, 50.59], [-3.32, 10.71, 49.34], [-6.27, 7.49, 49.35], [-4.27, 6.46, 49.43], [-5.36, 9.68, 49.41], [1.41, 2.39, 48.03], [-6.61, 5.61, 48.04], [-4.31, 4.49, 47.23], [-5.34, 7.69, 47.23], [-3.93, 9.02, 45.95], [-5.72, 5.81, 45.95], [-7.76, 6.85, 45.93], [-1.82, 10.05, 45.93], [-5.37, 7.72, 44.68], [-4.29, 4.51, 44.68], [-6.55, 5.61, 43.83], [1.34, 2.39, 43.83], [-3.39, 10.75, 42.57], [-6.2, 7.52, 42.57], [-4.14, 6.5, 42.57], [-5.49, 9.72, 42.57], [1.34, 2.39, 41.31], [-6.55, 5.61, 41.31], [-4.29, 4.51, 40.46], [-5.37, 7.72, 40.46], [-3.92, 9.02, 39.19], [-5.72, 5.81, 39.19], [-7.78, 6.84, 39.2], [-1.81, 10.05, 39.2], [-5.37, 7.72, 37.93], [-4.29, 4.51, 37.93], [-6.55, 5.61, 37.08], [1.34, 2.39, 37.08], [-3.37, 10.77, 35.81], [-6.18, 7.56, 35.8], [-4.16, 6.49, 35.82], [-5.45, 9.72, 35.85], [1.36, 2.4, 34.53], [-6.56, 5.73, 34.46], [-4.29, 4.54, 33.6], [-5.2, 7.88, 33.74], [-3.63, 9.12, 32.32], [-5.56, 6.14, 32.4], [-7.5, 7.1, 32.2], [-1.59, 10.26, 32.15], [-5.09, 8.01, 31.2], [-3.65, 2.64, 30.37], [2.37, 5.67, 50.58], [-3.02, 2.47, 50.59], [1.13, 4.28, 49.34], [2.79, 7.49, 49.35], [-8.8, 6.46, 49.43], [-0.91, 3.25, 49.41], [-3.12, 2.39, 48.03], [2.44, 5.61, 48.04], [-4.23, 10.92, 47.23], [-0.89, 1.26, 47.23], [0.51, 2.59, 45.95], [3.33, 5.81, 45.95], [1.3, 6.85, 45.93], [-6.35, 10.05, 45.93], [-0.92, 1.29, 44.68], [-4.21, 10.94, 44.68], [2.51, 5.61, 43.83], [-3.18, 2.39, 43.83], [1.06, 4.32, 42.57], [2.86, 7.52, 42.57], [-8.67, 6.5, 42.57], [-1.05, 3.28, 42.57], [-3.18, 2.39, 41.31], [2.51, 5.61, 41.31], [-4.21, 10.95, 40.46], [-0.92, 1.29, 40.46], [0.53, 2.59, 39.19], [3.33, 5.81, 39.19], [1.28, 6.84, 39.2], [-6.34, 10.05, 39.2], [-0.92, 1.29, 37.93], [-4.21, 10.94, 37.93], [2.51, 5.61, 37.08], [-3.18, 2.39, 37.08], [1.05, 4.29, 35.83], [2.85, 7.5, 35.84], [-8.69, 6.46, 35.85], [-1.06, 3.26, 35.84], [-3.17, 2.38, 34.57], [2.45, 5.57, 34.55], [-4.25, 10.91, 33.69], [-0.88, 1.19, 33.79], [0.29, 2.62, 32.42], [3.2, 5.7, 32.41], [1.17, 6.76, 32.46], [2.24, 3.71, 32.26], [-1.01, 1.14, 31.37], [-4.31, 10.88, 31.24]], "largest_force_eV_per_A": 0.05}, "notes_on_the_results": {"warnings": ["The joined cell has rearranged, moving an atom of F in YF₃ by 2.1 Å, and another search could end elsewhere.", "The crystals have begun to react or mix, and the values include that. These atoms have lost at least half of their shortest bonds to their own crystal, and are bonded to the other: 1 F of YF₃ (from Y to Ga)."]}, "run_times": ["structure search with the learned potential PET-MAD and D3 (240 atoms): 457 s on 16 vCPUs (Intel Xeon).", "r²SCAN+rVV10 potentials and edges of a bulk crystal in our DFT code, 2 runs (8 to 16 atoms): 5 to 7 s each on 16 vCPUs (AMD EPYC).", "HSE06 band edges of a bulk crystal in our DFT code, 2 runs (8 to 16 atoms): 9 to 14 s each on 16 vCPUs (AMD EPYC, Intel Xeon).", "r²SCAN+rVV10 relaxation of a slab in our DFT code, 3 runs (96 to 240 atoms): 84 to 1,464 s each on 16 vCPUs (AMD EPYC).", "r²SCAN+rVV10 single point of a slab in our DFT code, 3 runs (96 to 240 atoms): 96 to 423 s each on 16 vCPUs (AMD EPYC, Intel Xeon)."]}